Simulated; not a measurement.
{"formula": "ScAuAl4Ge2", "space_group": "R-3m", "property": "plasma frequency and Fermi velocity", "method": {"name": "r²SCAN", "program": "The DFT code and BoltzTraP2 26.3.1", "known_error": "In our tests on 28 metals, its plasma frequencies missed the measured ones by 13% in the median and were mostly too high, most of all in the magnets Fe and FeSn, at 1.7 and 2.6 times the measured."}, "notes": ["BoltzTraP2 interpolated the bands from 169 irreducible k-points. The sums over the Fermi surface are at 300 K, without spin–orbit coupling. The plasma frequency is Drude's, unscreened. All electrons are taken to have one mean free path λ, which isn't calculated. Correlations that make electrons heavier are left out."], "structure": {"cell": {"a": 4.171, "c": 30.032}, "sites": [["Sc", "3a", 0, 0, 0], ["Au", "3b", 0, 0, 0.5], ["Al", "6c", 0, 0, 0.194], ["Al", "6c", 0, 0, 0.4141], ["Ge", "6c", 0, 0, 0.2815]], "relaxed_in": "r²SCAN", "starting_structure": "a guess, made by putting other elements into another crystal's structure, and relaxing or resizing it with learned potentials"}, "values": {"plasma_frequency_eV": 4.0, "rms_fermi_velocity_1e5_m_per_s": 7.39, "resistivity_times_mean_free_path_1e-16_ohm_m2": 23.5, "lowest_plasma_frequency_eV": 2.18, "highest_plasma_frequency_eV": 4.65, "resistivity_times_mean_free_path_along_best_axis_1e-16_ohm_m2": 17.2, "resistivity_times_mean_free_path_along_worst_axis_1e-16_ohm_m2": 88.9}, "ground_state": {"method": "r²SCAN", "program": "dft", "energy_above_hull_meV_per_atom": 0, "magnetic_order": "none"}, "notes_on_the_results": {"notes": ["The plasma frequency is 4.65 eV in the ab plane and 2.18 along c, with a root mean square of 4.00. On their own k-mesh, these sums have 0.21 states per eV and atom at the Fermi level.", "The resistivity times λ is 17.2 × 10⁻¹⁶ Ω m² in the ab plane and 88.9 along c, with a harmonic mean of 23.5."]}, "run_times": {"this_property": ["r²SCAN single point with band energies (8 atoms, 392 k-points, bands at 66 k-points): 14 s on 4 vCPUs (AMD EPYC).", "r²SCAN single point with band energies, 2 runs (8 atoms, 392 k-points): 7 s (bands at 169 k-points) and 11 s (bands at 320 k-points) on 16 vCPUs (AMD EPYC).", "BoltzTraP2, band interpolation and Boltzmann transport, 2 runs (8 atoms, 4 bands): 7 s (66 irreducible k-points) and 8 s (169 irreducible k-points) on 4 vCPUs (AMD EPYC).", "Together these used 6.7 vCPU-minutes."]}}